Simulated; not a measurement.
{"formula": "Sc3Pd3Ge2Si", "space_group": "P-62m", "property": "plasma frequency and Fermi velocity", "method": {"name": "r²SCAN", "program": "The DFT code and BoltzTraP2 26.3.1", "known_error": "In our tests on 28 metals, its plasma frequencies missed the measured ones by 13% in the median and were mostly too high, most of all in the magnets Fe and FeSn, at 1.7 and 2.6 times the measured."}, "notes": ["BoltzTraP2 interpolated the bands from 312 irreducible k-points. The sums over the Fermi surface are at 300 K, without spin–orbit coupling. The plasma frequency is Drude's, unscreened. All electrons are taken to have one mean free path λ, which isn't calculated. Correlations that make electrons heavier are left out."], "values": {"plasma_frequency_eV": 3.76, "rms_fermi_velocity_1e5_m_per_s": 3.91, "resistivity_times_mean_free_path_1e-16_ohm_m2": 14.7, "lowest_plasma_frequency_eV": 3.05, "highest_plasma_frequency_eV": 4.88, "resistivity_times_mean_free_path_along_best_axis_1e-16_ohm_m2": 9.98, "resistivity_times_mean_free_path_along_worst_axis_1e-16_ohm_m2": 19.2}, "structure": {"cell": {"a": 6.702, "c": 3.882}, "sites": [["Sc", "3f", 0.4207, 0, 0], ["Pd", "3g", 0.7571, 0, 0.5], ["Ge", "2d", "1/3", "2/3", 0.5], ["Si", "1a", 0, 0, 0]], "relaxed_in": "r²SCAN", "starting_structure": "a guess, made by putting other elements into another crystal's structure, and relaxing or resizing it with learned potentials"}, "ground_state": {"method": "r²SCAN", "program": "dft", "energy_above_hull_meV_per_atom": 0, "magnetic_order": "none"}, "notes_on_the_results": {"notes": ["The plasma frequency is 3.05 eV in the ab plane and 4.88 along c, with a root mean square of 3.76. On their own k-mesh, these sums have 0.59 states per eV and atom at the Fermi level.", "The resistivity times λ is 19.2 × 10⁻¹⁶ Ω m² in the ab plane and 9.98 along c, with a harmonic mean of 14.7."]}, "run_times": {"this_property": ["r²SCAN single point with band energies, 2 runs (9 atoms, 360 k-points): 20 s (bands at 56 k-points) and 29 s (bands at 126 k-points) on 4 vCPUs (AMD EPYC).", "r²SCAN single point with band energies, 3 runs (9 atoms, 360 k-points): from 16 s (bands at 312 k-points) to 25 s (bands at 320 k-points) on 16 vCPUs (AMD EPYC), summing to 61 s.", "BoltzTraP2, band interpolation and Boltzmann transport, 3 runs (9 atoms, 5 bands): from 5 s (56 irreducible k-points) to 6 s (312 irreducible k-points) on 4 vCPUs (AMD EPYC), summing to 16 s.", "Together these used 21 vCPU-minutes."]}}